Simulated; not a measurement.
{"material": "Fm-3m HgF₂(110) on I4/mmm Bi₂O₂Se(103)", "family": "junctions of semiconductors and insulators", "design": {"substrate": "Bi2O2Se", "film": "HgF2", "fit": 1}, "method": "One abrupt interface between two stoichiometric slabs in vacuum, at 0 K, with the film strained to the substrate. Indices are on the axes of each space group's standard setting. Each crystal was relaxed beforehand in r²SCAN+rVV10 in VASP. The learned potential PET-MAD ranked its faces and endings, and with D3 chose the arrangement, and but for magnetic metals and some other magnets set the film's thinning and inner displacements and each slab's far face, which DFT holds as they are. r²SCAN+rVV10 in our DFT code (PAW, 480 eV, dipole correction) relaxed up to 6 Å on each side of the interface, and the same atoms of each slab alone, for up to three pairs of endings. The values are those of the pair with the highest work of separation less the cost of its two cuts, which is the potential's less what the bare slabs gain in DFT. Band edges are those of the unstrained bulk crystals in HSE06, plus any spin–orbit shift, lined up by the atoms' potentials in each slab's middle, and followed to the interface along any field there. The spin–orbit shifts of Bi₂O₂Se are HSE06's own, on that build. They're how far the whole zone's edges move, against the mean potential, when the coupling is turned on. The spin–orbit shifts of HgF₂ are from r²SCAN in VASP.", "check_against_measurements": {"summary": "The valence offsets were compared with published measurements on 103 pairs, whatever face was measured, and the conduction offsets on 40, many of them derived from measured gaps. They were 0.91 and 0.93 eV off (root mean square). Half of the valence offsets were within 0.38 eV, but 19 missed by over 1 eV, and the worst by 3.9 eV. Sorted afterwards, those with a face that is said to be made neutral by a partly filled plane, or with a warning of a field, did no better than predicting no change, and those with a gap of over 6 eV were about 1.2 eV off. The work and the dipole are unchecked. About a fifth of the library was added after this comparison: most of its magnets, ordered alloys and semimetals, every crystal of over 24 atoms, and those with Pr, Nd or a noble gas.", "properties": {"valence offset": {"bar": "missed, with a mean error in a change of 0.92 eV, against a bar of 0.35 and 1.76 for predicting no change", "least_change_taken_as_resolved": "0.95 eV"}, "conduction offset": {"bar": "missed, with a mean error in a change of 0.70 eV, against a bar of 0.35 and 1.42 for predicting no change", "least_change_taken_as_resolved": "0.95 eV"}}}, "known_limit": "Our DFT code often warns that a k-mesh, which is shifted off Γ, lacks the crystal's symmetry. For 107 bulk crystals with that warning, the HSE06 gaps were within 0.1 eV of VASP's. Its effect on the slabs is untested.", "warnings": ["Nothing tests how far the two crystals would react in time, or whether this interface could be grown. Other faces, endings or oxygen contents can give very different values."], "caution": "Some of these results are doubtful; see the notes after them.", "substrate": {"formula": "Bi2O2Se", "space_group": "I4/mmm", "lattice_lengths_A": [3.884, 3.884, 12.224], "face": "(103)", "cells_in_the_ending": 1, "outer_planes_before_relaxing": "O, BiSe at 0.6 Å, Bi at 0.9 Å, O at 1.4 Å", "on_the_relaxed_bare_face": "each element's outermost atom lies at a depth of 0.0 Å for O, 0.6 Å for Bi and 0.8 Å for Se", "hse06_gap_eV": 0.86, "r2scan_rvv10_gap_without_spin_orbit_coupling_eV": 0.85, "spin_orbit_coupling_included": true, "bare_ionisation_energy_eV": 5.48, "bare_electron_affinity_eV": 4.62}, "film": {"formula": "HgF2", "space_group": "Fm-3m", "lattice_lengths_A": [5.54, 5.54, 5.54], "face": "(110)", "cells_in_the_ending": 1, "outer_planes_before_relaxing": "HgF₂, HgF₂ at 2.0 Å", "on_the_relaxed_bare_face": "each element's outermost atom lies at a depth of 0.0 Å for F and 0.1 Å for Hg", "note": "The lattice lengths are the unstrained crystal's, and the bare levels the strained film's.", "hse06_gap_eV": 2.48, "r2scan_rvv10_gap_without_spin_orbit_coupling_eV": 1.44, "spin_orbit_coupling_included": true, "bare_ionisation_energy_eV": 8.31, "bare_electron_affinity_eV": 5.82}, "fit": "3 cells of HgF₂(110) on 2 of Bi₂O₂Se(103), with [1-10] along [010], in 65.6 Å² and 188 atoms; the film is strained by +1.6% and −0.8% in the plane and −0.1% along its normal", "values": {"valence_offset_eV": -2.1, "conduction_offset_eV": -0.48, "work_of_separation_J_per_m2": 1.16, "shortest_distance_across_A": 2.12, "interface_dipole_eV": 0.72, "alignment": "staggered (type II), with the lower conduction edge in HgF₂ and the higher valence edge in Bi₂O₂Se"}, "standard_errors": {"valence_offset_eV": 0.2, "conduction_offset_eV": 0.2, "interface_dipole_eV": 0.2}, "definitions": {"valence_offset_eV": "The film's valence edge less the substrate's.", "conduction_offset_eV": "The film's conduction edge less the substrate's.", "work_of_separation_J_per_m2": "The energy to part the interface into two relaxed slabs, with the film still strained.", "shortest_distance_across_A": "The shortest distance between an atom of the substrate and one of the film.", "interface_dipole_eV": "How far joining raises the film's levels against the substrate's, from where a common vacuum level puts them.", "standard_errors": "Rough allowances for tied endings, a field in a slab, charge in r²SCAN's bands or a semimetal's gap on the k-mesh. They aren't statistical, and leave out the method's own error."}, "search": ["the learned potential PET-MAD, with D3's dispersion, relaxed 32 placings, and has a work of separation of 1.29 J/m² for this one", "Bi₂O₂Se ends, before relaxing and in one cell of its face, in O, BiSe at 0.6 Å, Bi at 0.9 Å, O at 1.4 Å", "HgF₂ ends, before relaxing and in one cell of its face, in HgF₂, HgF₂ at 2.0 Å"], "other_endings": [], "bonding": "shortest distance across 2.12 Å (Hg–O, the film's atom first); contacts within 1.17 times their covalent radii and 0.7 Å of both atoms' shortest: Hg–O 1.5 per nm² at 2.12 Å, F–Bi 3.0 per nm² at 2.23–2.34 Å, Hg–Se 3.0 per nm² at 2.46–2.54 Å", "structure": {"cell_A": [[3.884, 0.0, 0.0], [0.0, 16.889, 0.0], [0.0, 0.0, 57.6]], "symbols": "O Bi Se Bi O O Bi Se Bi O O Bi Se Bi O O Bi Se Bi O O Bi Se Bi O O Bi Se Bi O O Bi Se Bi O O Bi Se Bi O O Bi Se Bi O O Bi Se Bi O O Bi Se Bi O O Bi Se Bi O O Bi Se Bi O O Bi Se Bi O O Bi Se Bi O O Bi Se Bi O Hg F F Hg F F Hg F F Hg F F Hg F F Hg F F Hg F F Hg F F Hg F F Hg F F Hg F F Hg F F Hg F F Hg F F Hg F F Hg F F Hg F F Hg F F Hg F F Hg F F Hg F F Hg F F Hg F F Hg F F Hg F F Hg F F Hg F F Hg F F Hg F F Hg F F Hg F F Hg F F Hg F F Hg F F Hg F F Hg F F", "substrate_atoms": 80, "positions_from_the_learned_potential_A": [[1.91, 6.69, 6.53], [1.92, 4.45, 7.06], [3.87, 1.99, 7.32], [3.8, 7.52, 7.36], [3.86, 5.38, 7.87], [1.93, 4.14, 9.25], [1.94, 1.85, 9.65], [1.97, 7.63, 9.88], [3.87, 4.98, 10.2], [3.88, 2.8, 10.67], [1.94, 1.41, 12.04], [3.88, 7.6, 12.57], [1.94, 4.96, 12.74], [3.88, 2.32, 12.91], [3.88, 0.07, 13.44], [3.88, 7.17, 14.85], [3.88, 4.92, 15.38], [1.94, 2.28, 15.55], [1.94, 8.08, 15.72], [1.94, 5.83, 16.25], [3.88, 4.49, 17.66], [3.88, 2.24, 18.19], [3.88, 8.04, 18.36], [1.94, 5.4, 18.53], [1.94, 3.15, 19.07], [3.88, 1.81, 20.47], [1.94, 8.0, 21.01], [3.88, 5.36, 21.17], [1.94, 2.72, 21.34], [1.94, 0.47, 21.88], [1.94, 7.61, 23.27], [1.94, 5.35, 23.95], [3.87, 2.68, 23.99], [1.98, 0.02, 24.15], [3.88, 6.31, 24.72], [1.88, 4.96, 26.1], [1.82, 2.76, 26.76], [3.86, 0.21, 26.64], [0.17, 5.99, 27.16], [3.79, 3.65, 27.55], [3.86, 15.13, 6.53], [3.86, 12.89, 7.06], [1.93, 10.44, 7.32], [1.86, 15.97, 7.36], [1.92, 13.82, 7.87], [3.88, 12.58, 9.25], [3.88, 10.29, 9.65], [0.03, 16.08, 9.88], [1.93, 13.43, 10.2], [1.93, 11.24, 10.67], [3.88, 9.85, 12.04], [1.94, 16.04, 12.57], [3.88, 13.4, 12.74], [1.94, 10.76, 12.91], [1.94, 8.51, 13.44], [1.94, 15.61, 14.85], [1.94, 13.36, 15.38], [3.88, 10.72, 15.55], [3.88, 16.53, 15.72], [3.88, 14.27, 16.25], [1.94, 12.93, 17.66], [1.94, 10.68, 18.19], [1.94, 16.49, 18.36], [3.88, 13.85, 18.53], [3.88, 11.59, 19.07], [1.94, 10.25, 20.47], [3.88, 16.44, 21.01], [1.94, 13.81, 21.17], [3.88, 11.17, 21.34], [3.88, 8.91, 21.88], [3.88, 16.03, 23.26], [0.02, 13.77, 23.85], [1.95, 11.08, 23.87], [3.87, 8.53, 24.12], [1.95, 14.69, 24.66], [0.04, 13.33, 26.01], [0.06, 11.14, 26.68], [1.95, 8.4, 26.76], [1.87, 14.09, 27.12], [1.98, 11.99, 27.35], [0.98, 12.32, 50.95], [2.55, 10.99, 51.07], [3.3, 13.66, 51.07], [2.94, 15.14, 49.04], [1.17, 13.79, 48.96], [0.82, 10.87, 48.96], [1.0, 12.33, 47.01], [2.86, 10.94, 47.01], [3.02, 13.72, 47.01], [2.94, 15.15, 45.07], [1.0, 13.74, 45.07], [1.0, 10.93, 45.07], [1.0, 12.33, 43.11], [2.94, 10.93, 43.11], [2.94, 13.74, 43.11], [2.94, 9.52, 41.15], [1.0, 13.74, 41.15], [1.0, 10.93, 41.15], [1.0, 12.33, 39.2], [2.94, 10.93, 39.2], [2.94, 13.74, 39.2], [2.94, 15.15, 37.24], [1.0, 13.74, 37.24], [1.0, 10.93, 37.24], [1.0, 12.33, 35.28], [2.94, 10.93, 35.28], [2.94, 13.74, 35.28], [3.02, 15.04, 33.32], [1.01, 13.7, 33.3], [0.82, 10.85, 33.22], [0.69, 12.38, 31.06], [2.19, 10.97, 30.78], [2.98, 13.67, 31.27], [3.32, 16.43, 28.96], [0.07, 13.81, 28.55], [0.17, 10.61, 28.81], [0.98, 6.69, 50.95], [2.55, 5.36, 51.07], [3.3, 8.03, 51.07], [2.94, 9.51, 49.04], [1.17, 8.16, 48.96], [0.82, 5.24, 48.96], [1.0, 6.7, 47.01], [2.86, 5.31, 47.01], [3.02, 8.09, 47.01], [2.94, 9.52, 45.07], [1.0, 8.11, 45.07], [1.0, 5.3, 45.07], [1.0, 6.7, 43.11], [2.94, 5.3, 43.11], [2.94, 8.11, 43.11], [2.94, 3.89, 41.15], [1.0, 8.11, 41.15], [1.0, 5.3, 41.15], [1.0, 6.7, 39.2], [2.94, 5.3, 39.2], [2.94, 8.11, 39.2], [2.94, 9.52, 37.24], [1.0, 8.11, 37.24], [1.0, 5.3, 37.24], [1.0, 6.7, 35.28], [2.94, 5.3, 35.28], [2.94, 8.11, 35.28], [2.77, 9.57, 33.36], [0.86, 8.08, 33.3], [1.02, 5.32, 33.24], [0.86, 6.75, 31.43], [2.93, 5.23, 31.3], [2.64, 8.34, 31.3], [2.2, 9.1, 29.21], [0.26, 7.33, 29.38], [1.72, 5.25, 28.76], [0.98, 1.06, 50.95], [2.55, 16.62, 51.07], [3.3, 2.4, 51.07], [2.94, 3.88, 49.04], [1.17, 2.53, 48.96], [0.82, 16.5, 48.96], [1.0, 1.07, 47.01], [2.86, 16.57, 47.01], [3.02, 2.46, 47.01], [2.94, 3.89, 45.07], [1.0, 2.48, 45.07], [1.0, 16.56, 45.07], [1.0, 1.07, 43.11], [2.94, 16.56, 43.11], [2.94, 2.48, 43.11], [2.94, 15.15, 41.15], [1.0, 2.48, 41.15], [1.0, 16.56, 41.15], [1.0, 1.07, 39.2], [2.94, 16.56, 39.2], [2.94, 2.48, 39.2], [2.94, 3.89, 37.24], [1.0, 2.48, 37.24], [1.0, 16.56, 37.24], [1.0, 1.07, 35.28], [2.94, 16.56, 35.28], [2.94, 2.48, 35.28], [3.01, 3.91, 33.42], [1.12, 2.51, 33.31], [1.16, 16.45, 33.33], [1.35, 1.03, 31.52], [3.31, 16.79, 31.32], [3.19, 2.51, 31.42], [3.55, 3.79, 29.67], [1.73, 2.14, 29.01], [1.44, 15.86, 29.92]], "relaxed_positions_A": [[1.91, 6.69, 6.53], [1.92, 4.45, 7.06], [3.87, 1.99, 7.32], [3.8, 7.52, 7.36], [3.86, 5.38, 7.87], [1.93, 4.14, 9.25], [1.94, 1.85, 9.65], [1.97, 7.63, 9.88], [3.87, 4.98, 10.2], [3.88, 2.8, 10.67], [1.94, 1.41, 12.04], [3.88, 7.6, 12.57], [1.94, 4.96, 12.74], [3.88, 2.32, 12.91], [3.88, 0.07, 13.44], [3.88, 7.17, 14.85], [3.88, 4.92, 15.38], [1.94, 2.28, 15.55], [1.94, 8.08, 15.72], [1.94, 5.83, 16.25], [3.88, 4.49, 17.66], [3.88, 2.24, 18.19], [3.88, 8.04, 18.36], [1.94, 5.4, 18.53], [1.94, 3.15, 19.07], [3.88, 1.81, 20.47], [1.94, 8.0, 21.01], [3.88, 5.36, 21.17], [1.94, 2.72, 21.34], [1.94, 0.47, 21.88], [1.94, 7.61, 23.29], [1.93, 5.36, 23.95], [3.87, 2.69, 24.07], [1.98, -0.0, 24.14], [3.87, 6.31, 24.75], [1.88, 4.95, 26.12], [1.8, 2.74, 26.75], [3.88, 0.14, 26.71], [0.14, 5.98, 27.11], [3.77, 3.61, 27.54], [3.86, 15.13, 6.53], [3.86, 12.89, 7.06], [1.93, 10.44, 7.32], [1.86, 15.97, 7.36], [1.92, 13.82, 7.87], [3.88, 12.58, 9.25], [3.88, 10.29, 9.65], [0.03, 16.08, 9.88], [1.93, 13.43, 10.2], [1.93, 11.24, 10.67], [3.88, 9.85, 12.04], [1.94, 16.04, 12.57], [3.88, 13.4, 12.74], [1.94, 10.76, 12.91], [1.94, 8.51, 13.44], [1.94, 15.61, 14.85], [1.94, 13.36, 15.38], [3.88, 10.72, 15.55], [3.88, 16.53, 15.72], [3.88, 14.27, 16.25], [1.94, 12.93, 17.66], [1.94, 10.68, 18.19], [1.94, 16.49, 18.36], [3.88, 13.85, 18.53], [3.88, 11.59, 19.07], [1.94, 10.25, 20.47], [3.88, 16.44, 21.01], [1.94, 13.81, 21.17], [3.88, 11.17, 21.34], [3.88, 8.91, 21.88], [3.88, 16.02, 23.28], [0.01, 13.76, 23.85], [1.95, 11.08, 23.92], [3.86, 8.54, 24.1], [1.95, 14.67, 24.68], [0.03, 13.29, 26.03], [0.05, 11.13, 26.7], [1.95, 8.36, 26.82], [1.86, 14.07, 27.09], [1.98, 11.96, 27.38], [0.99, 12.34, 50.87], [2.56, 11.01, 50.99], [3.31, 13.68, 50.99], [2.94, 15.16, 48.96], [1.17, 13.81, 48.88], [0.82, 10.89, 48.87], [1.0, 12.35, 46.93], [2.87, 10.95, 46.93], [3.02, 13.74, 46.93], [2.95, 15.17, 44.98], [1.0, 13.76, 44.98], [1.0, 10.94, 44.98], [1.0, 12.35, 43.03], [2.95, 10.94, 43.03], [2.95, 13.76, 43.03], [2.95, 9.54, 41.07], [1.0, 13.76, 41.07], [1.0, 10.94, 41.07], [1.0, 12.35, 39.11], [2.95, 10.94, 39.11], [2.95, 13.76, 39.11], [2.95, 15.17, 37.16], [1.0, 13.76, 37.16], [1.0, 10.94, 37.16], [1.0, 12.35, 35.2], [2.95, 10.94, 35.2], [2.95, 13.76, 35.2], [3.01, 15.08, 33.22], [1.02, 13.72, 33.23], [0.82, 10.91, 33.16], [0.71, 12.41, 30.97], [2.21, 10.98, 30.8], [2.98, 13.67, 31.22], [3.25, 16.39, 29.0], [0.09, 13.8, 28.59], [0.17, 10.64, 28.87], [0.99, 6.71, 50.87], [2.56, 5.38, 50.99], [3.31, 8.05, 50.99], [2.94, 9.53, 48.96], [1.17, 8.18, 48.88], [0.82, 5.26, 48.87], [1.0, 6.72, 46.93], [2.87, 5.33, 46.93], [3.02, 8.11, 46.93], [2.95, 9.54, 44.98], [1.0, 8.13, 44.98], [1.0, 5.31, 44.98], [1.0, 6.72, 43.03], [2.95, 5.31, 43.03], [2.95, 8.13, 43.03], [2.95, 3.91, 41.07], [1.0, 8.13, 41.07], [1.0, 5.31, 41.07], [1.0, 6.72, 39.11], [2.95, 5.31, 39.11], [2.95, 8.13, 39.11], [2.95, 9.54, 37.16], [1.0, 8.13, 37.16], [1.0, 5.31, 37.16], [1.0, 6.72, 35.2], [2.95, 5.31, 35.2], [2.95, 8.13, 35.2], [2.78, 9.61, 33.27], [0.87, 8.11, 33.27], [1.03, 5.34, 33.2], [0.92, 6.73, 31.38], [2.95, 5.22, 31.29], [2.67, 8.36, 31.32], [2.21, 9.13, 29.22], [0.27, 7.38, 29.41], [1.66, 5.21, 28.83], [0.99, 1.08, 50.87], [2.56, 16.64, 50.99], [3.31, 2.42, 50.99], [2.94, 3.9, 48.96], [1.17, 2.55, 48.88], [0.82, 16.52, 48.87], [1.0, 1.09, 46.93], [2.87, 16.58, 46.93], [3.02, 2.48, 46.93], [2.95, 3.91, 44.98], [1.0, 2.5, 44.98], [1.0, 16.57, 44.98], [1.0, 1.09, 43.03], [2.95, 16.57, 43.03], [2.95, 2.5, 43.03], [2.95, 15.17, 41.07], [1.0, 2.5, 41.07], [1.0, 16.57, 41.07], [1.0, 1.09, 39.11], [2.95, 16.57, 39.11], [2.95, 2.5, 39.11], [2.95, 3.91, 37.16], [1.0, 2.5, 37.16], [1.0, 16.57, 37.16], [1.0, 1.09, 35.2], [2.95, 16.57, 35.2], [2.95, 2.5, 35.2], [3.01, 3.92, 33.35], [1.11, 2.51, 33.26], [1.15, 16.48, 33.3], [1.31, 1.05, 31.42], [3.27, 16.78, 31.4], [3.19, 2.53, 31.4], [3.54, 3.8, 29.63], [1.69, 2.12, 29.08], [1.4, 15.85, 30.03]], "largest_force_eV_per_A": 0.078}, "notes_on_the_results": {"warnings": ["The slab of HgF₂ carries a field, by which its levels are put 0.14 eV lower at the interface than in its middle. The values are less sure for that.", "In r²SCAN's narrower gaps the two crystals' bands overlap, so charge that passes between them may make the offsets too small.", "The joined cell has rearranged, moving an atom of Hg in HgF₂ by 1.3 Å, and another search could end elsewhere.", "The comparison with measurements had no search of the whole zone, and took every spin–orbit shift from r²SCAN, so it doesn't test how the edges of Bi₂O₂Se are found here."]}, "run_times": ["structure search with the learned potential PET-MAD and D3 (188 atoms): 777 s on 16 vCPUs (AMD EPYC).", "r²SCAN+rVV10 potentials and edges of a bulk crystal in our DFT code, 2 runs (3 to 5 atoms): 5 s each on 16 vCPUs (AMD EPYC).", "HSE06 band edges of a bulk crystal in our DFT code, 2 runs (3 to 5 atoms): 6 to 7 s each on 16 vCPUs (AMD EPYC).", "r²SCAN+rVV10 relaxation of a slab in our DFT code, 3 runs (80 to 188 atoms): 169 to 885 s each on 16 vCPUs (Intel Xeon).", "r²SCAN+rVV10 single point of a slab in our DFT code, 3 runs (80 to 188 atoms): 139 to 507 s each on 16 vCPUs (Intel Xeon).", "HSE06 band edges of Bi₂O₂Se, at listed points and over the zone, in our DFT code (5 atoms): 14 s on 16 vCPUs (AMD EPYC).", "HSE06 band edges of Bi₂O₂Se over the zone, without and with spin–orbit coupling, each started from r²SCAN, in our DFT code (5 atoms): 34 s on 16 vCPUs (Intel Xeon).", "HSE06 band edges of HgF₂, at listed points and over the zone, in our DFT code (3 atoms): 9 s on 16 vCPUs (AMD EPYC)."]}